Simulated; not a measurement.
{"formula": "NbPt12Zn3", "space_group": "P4/mmm", "property": "Bader charges", "method": {"name": "r²SCAN, with Bader's analysis of the density", "program": "our DFT code", "known_error": "In our tests on over 100 crystals, our DFT code's and VASP's mean charges of an element differed by 0.01 e in the median, and by about 0.3 e at most, in perchlorates, where our DFT code's match a calculation with all the electrons."}, "notes": ["Sites are numbered by element in the order of the structure's list, and are given only where an element's atoms differ by 0.05 e or more.", "A Bader charge is not an oxidation state: in a salt it's usually smaller, and in an alloy it also counts how the atoms share the space.", "Our own script averages the atoms' charges, and gives any maximum of the density on a bond between two like atoms of a non-metal or metalloid to those atoms.", "Electrons between the atoms, as in an electride, count as an atom's unless the density has a maximum there.", "The values leave out spin–orbit coupling."], "structure": {"cell": {"a": 3.922, "c": 15.591}, "sites": [["Nb", "1a", 0, 0, 0], ["Pt", "1c", 0.5, 0.5, 0], ["Pt", "1d", 0.5, 0.5, 0.5], ["Pt", "2h", 0.5, 0.5, 0.251], ["Pt", "4i", 0, 0.5, 0.1253], ["Pt", "4i", 0, 0.5, 0.3761], ["Zn", "1b", 0, 0, 0.5], ["Zn", "2g", 0, 0, 0.2556]], "relaxed_in": "r²SCAN", "starting_structure": "a guess, made by putting other elements into another crystal's structure, and relaxing or resizing it with learned potentials"}, "values": {"mean_charges_e": {"Nb": 1.75, "Pt": -0.34, "Zn": 0.79}, "charges_of_unlike_sites_e": {"Pt1": -0.52, "Pt2": -0.25, "Pt3": -0.3, "Pt4": -0.41, "Pt5": -0.28}, "mean_basin_volumes_Å3": {"Nb": 11.2, "Pt": 16.6, "Zn": 9.9}}, "ground_state": {"method": "r²SCAN", "program": "our DFT code", "energy_above_hull_meV_per_atom": 2, "magnetic_order": "none"}, "run_times": {"this_property": ["Our DFT code, r²SCAN single point with Bader charges (16 atoms, 864 k-points): 15 s on 16 vCPUs (AMD EPYC)."]}}